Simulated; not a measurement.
{"material": "P-3m1 CaI₂(0001) on R3m InSe(0001)", "family": "junctions of semiconductors and insulators", "design": {"substrate": "InSe R3m", "film": "CaI2", "fit": 1}, "method": "One abrupt interface between two stoichiometric slabs in vacuum, at 0 K, with the film strained to the substrate. Indices are on the axes of each space group's standard setting. Each crystal was relaxed beforehand in r²SCAN+rVV10 in VASP. The learned potential PET-MAD ranked its faces and endings, and with D3 chose the arrangement, and but for magnetic metals and some other magnets set the film's thinning and inner displacements and each slab's far face, which DFT holds as they are. r²SCAN+rVV10 in our DFT code (PAW, 480 eV, dipole correction) relaxed up to 6 Å on each side of the interface, and the same atoms of each slab alone, for up to three pairs of endings. The values are those of the pair with the highest work of separation less the cost of its two cuts, which is the potential's less what the bare slabs gain in DFT. Band edges are those of the unstrained bulk crystals in HSE06, plus any spin–orbit shift from r²SCAN in VASP, lined up by the atoms' potentials in each slab's middle, and followed to the interface along any field there.", "check_against_measurements": {"summary": "The valence offsets were compared with published measurements on 103 pairs, whatever face was measured, and the conduction offsets on 40, many of them derived from measured gaps. They were 0.91 and 0.93 eV off (root mean square). Half of the valence offsets were within 0.38 eV, but 19 missed by over 1 eV, and the worst by 3.9 eV. Sorted afterwards, those with a face that is said to be made neutral by a partly filled plane, or with a warning of a field, did no better than predicting no change, and those with a gap of over 6 eV were about 1.2 eV off. The work and the dipole are unchecked. About a fifth of the library was added after this comparison: most of its magnets, ordered alloys and semimetals, every crystal of over 24 atoms, and those with Pr, Nd or a noble gas.", "properties": {"valence offset": {"bar": "missed, with a mean error in a change of 0.92 eV, against a bar of 0.35 and 1.76 for predicting no change", "least_change_taken_as_resolved": "0.95 eV"}, "conduction offset": {"bar": "missed, with a mean error in a change of 0.70 eV, against a bar of 0.35 and 1.42 for predicting no change", "least_change_taken_as_resolved": "0.95 eV"}}}, "known_limit": "Our DFT code often warns that a k-mesh, which is shifted off Γ, lacks the crystal's symmetry. For 107 bulk crystals with that warning, the HSE06 gaps were within 0.1 eV of VASP's. Its effect on the slabs is untested.", "warnings": ["Nothing tests how far the two crystals would react in time, or whether this interface could be grown. Other faces, endings or oxygen contents can give very different values."], "substrate": {"formula": "InSe", "space_group": "R3m", "lattice_lengths_A": [4.022, 4.022, 25.297], "face": "(0001)", "cells_in_the_ending": 1, "outer_planes_before_relaxing": "Se, In at 1.3 Å", "on_the_relaxed_bare_face": "each element's outermost atom lies at a depth of 0.0 Å for Se and 1.3 Å for In", "hse06_gap_eV": 1.12, "r2scan_rvv10_gap_without_spin_orbit_coupling_eV": 0.8, "spin_orbit_coupling_included": true, "bare_ionisation_energy_eV": 5.68, "bare_electron_affinity_eV": 4.55}, "film": {"formula": "CaI2", "space_group": "P-3m1", "lattice_lengths_A": [4.473, 4.473, 6.988], "face": "(0001)", "cells_in_the_ending": 1, "outer_planes_before_relaxing": "I, Ca at 1.8 Å", "on_the_relaxed_bare_face": "each element's outermost atom lies at a depth of 0.0 Å for I and 1.7 Å for Ca", "note": "The lattice lengths are the unstrained crystal's, and the bare levels the strained film's.", "hse06_gap_eV": 4.28, "r2scan_rvv10_gap_without_spin_orbit_coupling_eV": 3.91, "spin_orbit_coupling_included": true, "bare_ionisation_energy_eV": 6.87, "bare_electron_affinity_eV": 2.59}, "fit": "3 cells of CaI₂(0001) on 4 of InSe(0001), with [01-10] along [1-210], in 56.0 Å² and 75 atoms; the film is strained by +3.8% and +3.8% in the plane and −3.3% along its normal", "values": {"valence_offset_eV": -1.35, "conduction_offset_eV": 1.8, "work_of_separation_J_per_m2": 0.15, "shortest_distance_across_A": 3.81, "interface_dipole_eV": -0.16, "alignment": "straddling (type I), with the lower conduction edge in InSe and the higher valence edge in InSe"}, "standard_errors": {}, "definitions": {"valence_offset_eV": "The film's valence edge less the substrate's.", "conduction_offset_eV": "The film's conduction edge less the substrate's.", "work_of_separation_J_per_m2": "The energy to part the interface into two relaxed slabs, with the film still strained.", "shortest_distance_across_A": "The shortest distance between an atom of the substrate and one of the film.", "interface_dipole_eV": "How far joining raises the film's levels against the substrate's, from where a common vacuum level puts them."}, "search": ["the learned potential PET-MAD, with D3's dispersion, relaxed 32 placings, and has a work of separation of 0.16 J/m² for this one", "InSe ends, before relaxing and in one cell of its face, in Se, In at 1.3 Å", "CaI₂ ends, before relaxing and in one cell of its face, in I, Ca at 1.8 Å"], "other_endings": [], "bonding": "shortest distance across 3.81 Å (I–Se, the film's atom first); contacts within 1.17 times their covalent radii and 0.7 Å of both atoms' shortest: none", "structure": {"cell_A": [[8.044, 0.0, 0.0], [-4.022, 6.966, 0.0], [0.0, 0.0, 56.0]], "symbols": "Se In In Se Se In In Se Se In In Se Se In In Se Se In In Se Se In In Se Se In In Se Se In In Se Se In In Se Se In In Se Se In In Se Se In In Se I Ca I I Ca I I Ca I I Ca I I Ca I I Ca I I Ca I I Ca I I Ca I", "substrate_atoms": 48, "positions_from_the_learned_potential_A": [[2.02, 3.49, 6.69], [0.0, 2.33, 7.96], [-0.0, 2.32, 10.75], [4.02, 0.0, 12.02], [-0.0, 2.32, 15.13], [2.01, 1.16, 16.4], [2.01, 1.16, 19.19], [0.0, 2.32, 20.46], [2.01, 1.16, 23.56], [4.02, 6.96, 24.83], [6.03, 3.47, 27.63], [2.01, 1.18, 28.87], [4.03, 0.01, 6.69], [-2.01, 5.81, 7.96], [-2.01, 5.81, 10.75], [2.01, 3.48, 12.02], [-2.01, 5.81, 15.13], [0.0, 4.64, 16.4], [0.0, 4.64, 19.19], [-2.01, 5.81, 20.46], [-0.0, 4.64, 23.56], [6.03, 3.48, 24.84], [4.03, 6.95, 27.62], [-0.02, 4.64, 28.91], [-2.01, 3.49, 6.69], [4.03, 2.33, 7.96], [4.02, 2.32, 10.75], [8.04, 0.0, 12.02], [4.02, 2.32, 15.13], [6.03, 1.16, 16.4], [6.03, 1.16, 19.19], [4.02, 2.32, 20.46], [6.03, 1.16, 23.56], [0.0, 6.97, 24.83], [2.01, 3.5, 27.63], [6.03, 1.13, 28.88], [0.0, 0.01, 6.69], [2.02, 5.81, 7.96], [2.01, 5.81, 10.75], [6.03, 3.48, 12.02], [2.01, 5.81, 15.13], [4.02, 4.64, 16.4], [4.02, 4.64, 19.19], [2.01, 5.81, 20.46], [4.02, 4.64, 23.56], [2.01, 3.49, 24.83], [-0.01, 6.95, 27.62], [4.03, 4.64, 28.91], [4.66, 4.68, 49.31], [-0.71, 4.68, 47.63], [6.0, 2.36, 45.94], [4.66, 4.68, 42.6], [-0.71, 4.68, 40.9], [6.0, 2.36, 39.19], [4.65, 4.68, 35.87], [-0.7, 4.68, 34.21], [6.0, 2.39, 32.5], [4.66, 0.04, 49.31], [7.34, 0.03, 47.63], [1.97, 4.68, 45.94], [4.66, 0.04, 42.6], [7.34, 0.04, 40.9], [1.97, 4.68, 39.19], [4.67, 0.05, 35.87], [7.34, 0.04, 34.18], [1.97, 4.68, 32.47], [0.64, 2.36, 49.31], [3.32, 2.36, 47.63], [1.97, 0.04, 45.94], [0.63, 2.36, 42.6], [3.32, 2.36, 40.9], [1.97, 0.04, 39.19], [0.64, 2.35, 35.87], [3.31, 2.36, 34.18], [1.98, 0.01, 32.5]], "relaxed_positions_A": [[2.02, 3.49, 6.69], [0.0, 2.33, 7.96], [0.0, 2.32, 10.75], [4.02, 0.0, 12.02], [0.0, 2.32, 15.13], [2.01, 1.16, 16.4], [2.01, 1.16, 19.19], [0.0, 2.32, 20.46], [2.01, 1.16, 23.56], [4.02, 6.96, 24.83], [6.03, 3.47, 27.63], [2.01, 1.18, 28.87], [4.03, 0.01, 6.69], [-2.01, 5.81, 7.96], [-2.01, 5.81, 10.75], [2.01, 3.48, 12.02], [-2.01, 5.81, 15.13], [0.0, 4.64, 16.4], [0.0, 4.64, 19.19], [-2.01, 5.81, 20.46], [0.0, 4.64, 23.56], [6.03, 3.48, 24.84], [4.03, 6.95, 27.62], [-0.02, 4.64, 28.91], [-2.01, 3.49, 6.69], [4.03, 2.33, 7.96], [4.02, 2.32, 10.75], [8.04, 0.0, 12.02], [4.02, 2.32, 15.13], [6.03, 1.16, 16.4], [6.03, 1.16, 19.19], [4.02, 2.32, 20.46], [6.03, 1.16, 23.56], [0.0, 6.97, 24.83], [2.01, 3.5, 27.63], [6.03, 1.13, 28.88], [0.0, 0.01, 6.69], [2.02, 5.81, 7.96], [2.01, 5.81, 10.75], [6.03, 3.48, 12.02], [2.01, 5.81, 15.13], [4.02, 4.64, 16.4], [4.02, 4.64, 19.19], [2.01, 5.81, 20.46], [4.02, 4.64, 23.56], [2.01, 3.49, 24.83], [-0.01, 6.95, 27.62], [4.03, 4.64, 28.91], [4.66, 4.68, 49.31], [-0.71, 4.68, 47.63], [6.0, 2.36, 45.94], [4.66, 4.68, 42.6], [-0.71, 4.68, 40.9], [6.0, 2.36, 39.19], [4.65, 4.68, 35.87], [-0.7, 4.68, 34.21], [6.0, 2.39, 32.5], [4.66, 0.04, 49.31], [7.34, 0.03, 47.63], [1.97, 4.68, 45.94], [4.66, 0.04, 42.6], [7.34, 0.04, 40.9], [1.97, 4.68, 39.19], [4.67, 0.05, 35.87], [7.34, 0.04, 34.18], [1.97, 4.68, 32.47], [0.64, 2.36, 49.31], [3.32, 2.36, 47.63], [1.97, 0.04, 45.94], [0.63, 2.36, 42.6], [3.32, 2.36, 40.9], [1.97, 0.04, 39.19], [0.64, 2.35, 35.87], [3.31, 2.36, 34.18], [1.98, 0.01, 32.5]], "largest_force_eV_per_A": 0.065}, "notes_on_the_results": {"warnings": ["In the slab of CaI₂, the elements' potentials have shifted from the bulk's by amounts that differ by 0.25 eV, and their mean places its edges."]}, "run_times": ["structure search with the learned potential PET-MAD and D3 (75 atoms): 85 s on 16 vCPUs (Intel Xeon).", "r²SCAN+rVV10 potentials and edges of a bulk crystal in our DFT code, 2 runs (3 to 4 atoms): 3 to 8 s each on 16 vCPUs (AMD EPYC, Intel Xeon).", "HSE06 band edges of a bulk crystal in our DFT code, 2 runs (3 to 4 atoms): 5 to 13 s each on 16 vCPUs (AMD EPYC).", "r²SCAN+rVV10 relaxation of a slab in our DFT code, 3 runs (27 to 75 atoms): 17 to 54 s each on 16 vCPUs (AMD EPYC).", "r²SCAN+rVV10 single point of a slab in our DFT code, 3 runs (27 to 75 atoms): 24 to 117 s each on 16 vCPUs (AMD EPYC)."]}